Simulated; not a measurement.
{"material": "I4₁/a BaWO₄(001) on P6₃/mmc K₃As(10-11)", "family": "junctions of semiconductors and insulators", "design": {"substrate": "K3As", "film": "BaWO4", "fit": 1}, "method": "One abrupt interface between two stoichiometric slabs in vacuum, at 0 K, with the film strained to the substrate. Indices are on the axes of each space group's standard setting. Each crystal was relaxed beforehand in r²SCAN+rVV10 in VASP. The learned potential PET-MAD ranked its faces and endings, and with D3 chose the arrangement, and but for magnetic metals and some other magnets set the film's thinning and inner displacements and each slab's far face, which DFT holds as they are. r²SCAN+rVV10 in our DFT code (PAW, 480 eV, dipole correction) relaxed up to 6 Å on each side of the interface, and the same atoms of each slab alone, for up to three pairs of endings. The values are those of the pair with the highest work of separation less the cost of its two cuts, which is the potential's less what the bare slabs gain in DFT. Band edges are those of the unstrained bulk crystals in HSE06, plus any spin–orbit shift from r²SCAN in VASP, lined up by the atoms' potentials in each slab's middle, and followed to the interface along any field there.", "check_against_measurements": {"summary": "The valence offsets were compared with published measurements on 103 pairs, whatever face was measured, and the conduction offsets on 40, many of them derived from measured gaps. They were 0.91 and 0.93 eV off (root mean square). Half of the valence offsets were within 0.38 eV, but 19 missed by over 1 eV, and the worst by 3.9 eV. Sorted afterwards, those with a face that is said to be made neutral by a partly filled plane, or with a warning of a field, did no better than predicting no change, and those with a gap of over 6 eV were about 1.2 eV off. The work and the dipole are unchecked. About a fifth of the library was added after this comparison: most of its magnets, ordered alloys and semimetals, every crystal of over 24 atoms, and those with Pr, Nd or a noble gas.", "properties": {"valence offset": {"bar": "missed, with a mean error in a change of 0.92 eV, against a bar of 0.35 and 1.76 for predicting no change", "least_change_taken_as_resolved": "0.95 eV"}, "conduction offset": {"bar": "missed, with a mean error in a change of 0.70 eV, against a bar of 0.35 and 1.42 for predicting no change", "least_change_taken_as_resolved": "0.95 eV"}}}, "known_limit": "Our DFT code often warns that a k-mesh, which is shifted off Γ, lacks the crystal's symmetry. For 107 bulk crystals with that warning, the HSE06 gaps were within 0.1 eV of VASP's. Its effect on the slabs is untested.", "warnings": ["Nothing tests how far the two crystals would react in time, or whether this interface could be grown. Other faces, endings or oxygen contents can give very different values."], "substrate": {"formula": "K3As", "space_group": "P6_3/mmc", "lattice_lengths_A": [5.755, 5.755, 10.17], "face": "(10-11)", "cells_in_the_ending": 1, "outer_planes_before_relaxing": "K, K₂ at 0.7 Å, As at 1.5 Å, As at 2.2 Å", "on_the_relaxed_bare_face": "each element's outermost atom lies at a depth of 0.0 Å for K and 1.5 Å for As", "hse06_gap_eV": 0.73, "r2scan_rvv10_gap_without_spin_orbit_coupling_eV": 0.5, "spin_orbit_coupling_included": true, "bare_ionisation_energy_eV": 2.37, "bare_electron_affinity_eV": 1.64}, "film": {"formula": "BaWO4", "space_group": "I4_1/a", "lattice_lengths_A": [5.609, 5.609, 12.56], "face": "(001)", "cells_in_the_ending": 1, "outer_planes_before_relaxing": "O₂, BaW at 1.0 Å, O₂ at 2.0 Å", "on_the_relaxed_bare_face": "each element's outermost atom lies at a depth of 0.0 Å for O, 0.9 Å for Ba and 1.0 Å for W", "note": "The lattice lengths are the unstrained crystal's, and the bare levels the strained film's.", "hse06_gap_eV": 6.22, "r2scan_rvv10_gap_without_spin_orbit_coupling_eV": 5.19, "spin_orbit_coupling_included": true, "bare_ionisation_energy_eV": 8.01, "bare_electron_affinity_eV": 1.8}, "fit": "4 cells of BaWO₄(001) on 2 of K₃As(10-11), with [100] along [1-210], in 130.4 Å² and 224 atoms; the film is strained by +2.6% and +1.0% in the plane and −1.9% along its normal", "values": {"valence_offset_eV": -4.87, "conduction_offset_eV": 0.62, "work_of_separation_J_per_m2": 0.41, "shortest_distance_across_A": 2.58, "interface_dipole_eV": 0.78, "alignment": "straddling (type I), with the lower conduction edge in K₃As and the higher valence edge in K₃As"}, "standard_errors": {}, "definitions": {"valence_offset_eV": "The film's valence edge less the substrate's.", "conduction_offset_eV": "The film's conduction edge less the substrate's.", "work_of_separation_J_per_m2": "The energy to part the interface into two relaxed slabs, with the film still strained.", "shortest_distance_across_A": "The shortest distance between an atom of the substrate and one of the film.", "interface_dipole_eV": "How far joining raises the film's levels against the substrate's, from where a common vacuum level puts them."}, "search": ["the learned potential PET-MAD, with D3's dispersion, relaxed 32 placings, and has a work of separation of 0.56 J/m² for this one", "K₃As ends, before relaxing and in one cell of its face, in K, K₂ at 0.7 Å, As at 1.5 Å, As at 2.2 Å", "BaWO₄ ends, before relaxing and in one cell of its face, in O₂, BaW at 1.0 Å, O₂ at 2.0 Å"], "other_endings": [], "bonding": "shortest distance across 2.58 Å (O–K, the film's atom first); contacts within 1.17 times their covalent radii and 0.7 Å of both atoms' shortest: O–K 7.7 per nm² at 2.58–2.94 Å, Ba–As 0.8 per nm² at 3.49 Å", "structure": {"cell_A": [[5.755, 0.0, 0.0], [0.0, 22.651, 0.0], [0.0, 0.0, 53.76]], "symbols": "K K K As As K K K K K K As As K K K K K K As As K K K K K K As As K K K K K K As As K K K K K K As As K K K K K K As As K K K K K K As As K K K K K K As As K K K K K K As As K K K O O Ba W O O O O Ba W O O O O Ba W O O O O Ba W O O O O Ba W O O O O Ba W O O O O Ba W O O O O Ba W O O O O Ba W O O O O Ba W O O O O Ba W O O O O Ba W O O O O Ba W O O O O Ba W O O O O Ba W O O O O Ba W O O O O Ba W O O O O Ba W O O O O Ba W O O O O Ba W O O O O Ba W O O O O Ba W O O O O Ba W O O O O Ba W O O", "substrate_atoms": 80, "positions_from_the_learned_potential_A": [[5.74, 6.86, 6.65], [2.87, 10.16, 6.97], [2.87, 2.45, 7.04], [5.75, 4.05, 8.21], [5.74, 10.05, 8.62], [5.75, 1.15, 9.57], [2.87, 5.08, 9.38], [0.0, 7.13, 10.3], [2.88, 9.28, 10.84], [2.88, 0.27, 11.69], [5.75, 4.03, 11.7], [2.88, 6.3, 12.44], [5.75, 1.0, 13.18], [2.88, 3.27, 13.92], [0.0, 7.03, 13.93], [2.88, 9.3, 14.67], [2.88, 0.2, 15.43], [0.0, 2.46, 16.17], [2.88, 6.23, 16.17], [0.0, 8.49, 16.91], [2.88, 3.19, 17.66], [0.0, 5.46, 18.4], [2.88, 9.22, 18.4], [2.88, 0.16, 19.14], [0.0, 2.39, 19.9], [2.88, 4.66, 20.64], [5.75, 8.42, 20.65], [2.88, 10.68, 21.39], [5.75, 5.39, 22.13], [2.81, 7.72, 22.91], [2.87, 22.58, 22.97], [5.7, 2.29, 23.59], [2.77, 4.56, 24.11], [5.63, 6.84, 25.23], [3.02, 10.66, 25.26], [2.81, 1.65, 25.77], [2.7, 7.71, 26.38], [0.31, 9.8, 27.6], [5.63, 2.34, 27.36], [3.0, 4.78, 27.56], [2.86, 18.18, 6.65], [5.75, 21.49, 6.97], [5.75, 13.77, 7.04], [2.87, 15.38, 8.21], [2.87, 21.38, 8.62], [2.88, 12.47, 9.57], [5.75, 16.41, 9.38], [2.88, 18.45, 10.3], [5.75, 20.6, 10.84], [0.0, 11.6, 11.69], [2.88, 15.36, 11.7], [0.0, 17.62, 12.44], [2.88, 12.33, 13.18], [0.0, 14.59, 13.92], [2.88, 18.35, 13.93], [5.75, 20.62, 14.67], [0.0, 11.52, 15.43], [2.88, 13.79, 16.17], [5.75, 17.55, 16.17], [2.88, 19.82, 16.91], [5.75, 14.52, 17.66], [2.88, 16.79, 18.4], [-0.0, 20.55, 18.4], [5.75, 11.49, 19.14], [2.88, 13.72, 19.9], [0.0, 15.98, 20.64], [2.88, 19.74, 20.65], [0.0, 22.01, 21.39], [2.88, 16.71, 22.13], [0.02, 19.03, 23.02], [0.07, 11.24, 23.05], [2.94, 13.7, 23.78], [0.07, 15.85, 24.26], [2.94, 17.94, 25.43], [0.07, 21.93, 25.38], [0.15, 12.88, 25.99], [0.07, 18.87, 26.59], [2.95, 20.92, 27.56], [3.08, 13.07, 27.81], [0.08, 15.8, 27.8], [1.5, 9.13, 47.11], [4.84, 10.77, 47.11], [3.18, 12.79, 46.19], [0.3, 9.95, 46.12], [5.22, 8.66, 45.18], [1.14, 11.26, 45.2], [3.92, 11.25, 44.07], [2.44, 8.66, 44.08], [0.31, 12.78, 43.12], [3.18, 9.95, 43.09], [1.88, 10.67, 42.1], [4.49, 9.23, 42.1], [4.49, 12.06, 41.04], [1.88, 7.84, 41.04], [0.3, 9.95, 40.03], [3.18, 12.78, 40.04], [2.43, 11.52, 39.03], [3.93, 8.38, 39.03], [1.05, 8.38, 37.95], [5.31, 11.52, 37.95], [3.18, 9.95, 36.95], [0.3, 12.78, 36.94], [4.76, 7.84, 35.94], [1.61, 12.06, 35.94], [1.61, 9.23, 34.88], [4.76, 10.67, 34.87], [3.18, 12.79, 33.95], [0.31, 9.95, 33.9], [5.36, 8.65, 32.88], [1.04, 11.23, 32.88], [3.96, 11.3, 31.77], [2.46, 8.67, 31.53], [0.31, 12.77, 30.89], [3.29, 10.02, 30.7], [2.16, 10.9, 29.63], [4.69, 9.37, 29.82], [1.5, 3.46, 47.11], [4.84, 5.11, 47.11], [3.18, 7.13, 46.19], [0.3, 4.29, 46.12], [5.22, 3.0, 45.18], [1.14, 5.6, 45.2], [3.92, 5.59, 44.07], [2.44, 3.0, 44.08], [0.31, 7.12, 43.12], [3.18, 4.29, 43.09], [1.88, 5.01, 42.1], [4.49, 3.57, 42.1], [4.49, 6.4, 41.04], [1.88, 2.17, 41.04], [0.3, 4.29, 40.03], [3.18, 7.12, 40.04], [2.43, 5.86, 39.03], [3.93, 2.72, 39.03], [1.05, 2.72, 37.95], [5.31, 5.86, 37.95], [3.18, 4.29, 36.95], [0.3, 7.12, 36.94], [4.76, 2.17, 35.94], [1.61, 6.4, 35.94], [1.61, 3.57, 34.88], [4.76, 5.01, 34.87], [3.19, 7.15, 33.91], [0.32, 4.31, 33.9], [5.32, 3.05, 32.87], [1.06, 5.6, 32.9], [3.99, 5.59, 31.76], [2.44, 2.91, 31.85], [0.37, 7.12, 30.81], [3.2, 4.23, 30.9], [1.9, 4.93, 29.91], [4.38, 3.5, 29.77], [1.5, 20.45, 47.11], [4.84, 22.1, 47.11], [3.18, 1.46, 46.19], [0.3, 21.28, 46.12], [5.22, 19.99, 45.18], [1.14, 22.59, 45.2], [3.92, 22.58, 44.07], [2.44, 19.99, 44.08], [0.31, 1.46, 43.12], [3.18, 21.28, 43.09], [1.88, 21.99, 42.1], [4.49, 20.56, 42.1], [4.49, 0.74, 41.04], [1.88, 19.16, 41.04], [0.3, 21.28, 40.03], [3.18, 1.46, 40.04], [2.43, 0.2, 39.03], [3.93, 19.7, 39.03], [1.05, 19.7, 37.95], [5.31, 0.2, 37.95], [3.18, 21.28, 36.95], [0.3, 1.46, 36.94], [4.76, 19.16, 35.94], [1.61, 0.74, 35.94], [1.61, 20.56, 34.88], [4.76, 21.99, 34.87], [3.19, 1.46, 34.0], [0.3, 21.25, 33.9], [5.28, 20.0, 32.87], [1.07, 22.54, 32.91], [3.97, 22.64, 31.89], [2.32, 19.98, 31.86], [0.31, 1.4, 31.0], [3.12, 21.33, 30.99], [1.91, 22.08, 29.93], [4.31, 20.59, 29.92], [1.5, 14.79, 47.11], [4.84, 16.43, 47.11], [3.18, 18.45, 46.19], [0.3, 15.62, 46.12], [5.22, 14.32, 45.18], [1.14, 16.92, 45.2], [3.92, 16.92, 44.07], [2.44, 14.32, 44.08], [0.31, 18.45, 43.12], [3.18, 15.62, 43.09], [1.88, 16.33, 42.1], [4.49, 14.89, 42.1], [4.49, 17.72, 41.04], [1.88, 13.5, 41.04], [0.3, 15.61, 40.03], [3.18, 18.44, 40.04], [2.43, 17.19, 39.03], [3.93, 14.04, 39.03], [1.05, 14.04, 37.95], [5.31, 17.19, 37.95], [3.18, 15.61, 36.95], [0.3, 18.44, 36.94], [4.76, 13.5, 35.94], [1.61, 17.73, 35.94], [1.61, 14.89, 34.88], [4.76, 16.33, 34.87], [3.18, 18.41, 33.91], [0.31, 15.62, 33.89], [5.31, 14.35, 32.87], [1.0, 16.9, 32.86], [3.91, 16.96, 31.59], [2.38, 14.3, 31.81], [0.27, 18.56, 30.69], [3.1, 15.58, 30.79], [1.77, 16.22, 29.8], [4.26, 14.74, 29.72]], "relaxed_positions_A": [[5.74, 6.86, 6.65], [2.87, 10.16, 6.97], [2.87, 2.45, 7.04], [5.75, 4.05, 8.21], [5.74, 10.05, 8.62], [5.75, 1.15, 9.57], [2.87, 5.08, 9.38], [0.0, 7.13, 10.3], [2.88, 9.28, 10.84], [2.88, 0.27, 11.69], [5.75, 4.03, 11.7], [2.88, 6.3, 12.44], [5.75, 1.0, 13.18], [2.88, 3.27, 13.92], [0.0, 7.03, 13.93], [2.88, 9.3, 14.67], [2.88, 0.2, 15.43], [0.0, 2.46, 16.17], [2.88, 6.23, 16.17], [0.0, 8.49, 16.91], [2.88, 3.19, 17.66], [0.0, 5.46, 18.4], [2.88, 9.22, 18.4], [2.88, 0.16, 19.14], [0.0, 2.39, 19.9], [2.88, 4.66, 20.64], [5.75, 8.42, 20.65], [2.88, 10.68, 21.39], [5.75, 5.39, 22.13], [2.87, 7.69, 22.93], [2.87, 22.58, 22.95], [5.72, 2.25, 23.53], [2.83, 4.53, 24.09], [5.74, 6.84, 25.27], [2.99, 10.58, 25.15], [2.67, 1.6, 25.81], [2.89, 7.68, 26.65], [0.25, 9.75, 27.5], [5.47, 2.42, 27.25], [2.81, 4.63, 27.51], [2.86, 18.18, 6.65], [5.75, 21.49, 6.97], [5.75, 13.77, 7.04], [2.87, 15.38, 8.21], [2.87, 21.38, 8.62], [2.88, 12.47, 9.57], [5.75, 16.41, 9.38], [2.88, 18.45, 10.3], [5.75, 20.6, 10.84], [0.0, 11.6, 11.69], [2.88, 15.36, 11.7], [0.0, 17.62, 12.44], [2.88, 12.33, 13.18], [0.0, 14.59, 13.92], [2.88, 18.35, 13.93], [5.75, 20.62, 14.67], [0.0, 11.52, 15.43], [2.88, 13.79, 16.17], [5.75, 17.55, 16.17], [2.88, 19.82, 16.91], [5.75, 14.52, 17.66], [2.88, 16.79, 18.4], [0.0, 20.55, 18.4], [5.75, 11.49, 19.14], [2.88, 13.72, 19.9], [0.0, 15.98, 20.64], [2.88, 19.74, 20.65], [0.0, 22.01, 21.39], [2.88, 16.71, 22.13], [0.02, 19.02, 23.0], [0.04, 11.39, 22.93], [2.92, 13.7, 23.75], [0.07, 15.87, 24.24], [2.95, 17.94, 25.53], [0.04, 21.89, 25.37], [0.16, 12.85, 25.97], [0.09, 18.87, 26.85], [2.91, 21.0, 27.51], [3.07, 12.96, 27.73], [0.06, 15.7, 27.76], [1.5, 9.14, 47.01], [4.84, 10.78, 47.01], [3.18, 12.8, 46.09], [0.3, 9.96, 46.02], [5.21, 8.67, 45.08], [1.14, 11.27, 45.1], [3.91, 11.26, 43.98], [2.44, 8.67, 43.98], [0.31, 12.79, 43.02], [3.18, 9.96, 42.99], [1.88, 10.68, 42.0], [4.49, 9.24, 42.01], [4.48, 12.07, 40.94], [1.88, 7.85, 40.94], [0.3, 9.96, 39.93], [3.18, 12.79, 39.94], [2.43, 11.53, 38.93], [3.93, 8.39, 38.93], [1.05, 8.39, 37.85], [5.31, 11.53, 37.85], [3.18, 9.96, 36.85], [0.3, 12.79, 36.84], [4.75, 7.85, 35.84], [1.61, 12.07, 35.84], [1.61, 9.24, 34.78], [4.75, 10.68, 34.78], [3.17, 12.81, 33.83], [0.3, 9.96, 33.79], [5.37, 8.65, 32.77], [1.05, 11.23, 32.78], [3.98, 11.28, 31.83], [2.47, 8.67, 31.49], [0.28, 12.75, 30.73], [3.31, 10.06, 30.7], [2.2, 10.98, 29.65], [4.74, 9.5, 29.82], [1.5, 3.47, 47.01], [4.84, 5.12, 47.01], [3.18, 7.14, 46.09], [0.3, 4.3, 46.02], [5.21, 3.01, 45.08], [1.14, 5.61, 45.1], [3.91, 5.6, 43.98], [2.44, 3.01, 43.98], [0.31, 7.13, 43.02], [3.18, 4.3, 42.99], [1.88, 5.02, 42.0], [4.49, 3.58, 42.01], [4.48, 6.41, 40.94], [1.88, 2.18, 40.94], [0.3, 4.3, 39.93], [3.18, 7.13, 39.94], [2.43, 5.87, 38.93], [3.93, 2.72, 38.93], [1.05, 2.72, 37.85], [5.31, 5.87, 37.85], [3.18, 4.3, 36.85], [0.3, 7.13, 36.84], [4.75, 2.18, 35.84], [1.61, 6.41, 35.84], [1.61, 3.58, 34.78], [4.75, 5.01, 34.78], [3.19, 7.17, 33.74], [0.32, 4.32, 33.79], [5.32, 3.05, 32.77], [1.06, 5.6, 32.79], [4.02, 5.58, 31.72], [2.42, 2.93, 31.82], [0.36, 7.15, 30.54], [3.2, 4.23, 30.86], [1.89, 4.92, 29.89], [4.35, 3.48, 29.73], [1.5, 20.46, 47.01], [4.84, 22.11, 47.01], [3.18, 1.47, 46.09], [0.3, 21.29, 46.02], [5.21, 20.0, 45.08], [1.14, 22.59, 45.1], [3.91, 22.59, 43.98], [2.44, 20.0, 43.98], [0.31, 1.47, 43.02], [3.18, 21.29, 42.99], [1.88, 22.0, 42.0], [4.49, 20.57, 42.01], [4.48, 0.75, 40.94], [1.88, 19.17, 40.94], [0.3, 21.28, 39.93], [3.18, 1.46, 39.94], [2.43, 0.21, 38.93], [3.93, 19.71, 38.93], [1.05, 19.71, 37.85], [5.31, 0.21, 37.85], [3.18, 21.28, 36.85], [0.3, 1.47, 36.84], [4.75, 19.17, 35.84], [1.61, 0.75, 35.84], [1.61, 20.57, 34.78], [4.75, 22.0, 34.78], [3.19, 1.46, 33.87], [0.3, 21.27, 33.78], [5.29, 20.03, 32.77], [1.07, 22.57, 32.8], [3.98, 22.67, 31.83], [2.3, 20.02, 31.82], [0.31, 1.43, 30.81], [3.1, 21.37, 30.94], [1.88, 22.11, 29.89], [4.28, 20.64, 29.85], [1.5, 14.8, 47.01], [4.84, 16.44, 47.01], [3.18, 18.46, 46.09], [0.3, 15.63, 46.02], [5.21, 14.33, 45.08], [1.14, 16.93, 45.1], [3.91, 16.93, 43.98], [2.44, 14.33, 43.98], [0.31, 18.46, 43.02], [3.18, 15.63, 42.99], [1.88, 16.34, 42.0], [4.49, 14.9, 42.01], [4.48, 17.73, 40.94], [1.88, 13.51, 40.94], [0.3, 15.62, 39.93], [3.18, 18.45, 39.94], [2.43, 17.19, 38.93], [3.93, 14.05, 38.93], [1.05, 14.05, 37.85], [5.31, 17.2, 37.85], [3.18, 15.62, 36.85], [0.3, 18.45, 36.84], [4.75, 13.51, 35.84], [1.61, 17.73, 35.84], [1.61, 14.9, 34.78], [4.75, 16.34, 34.78], [3.18, 18.41, 33.73], [0.3, 15.62, 33.78], [5.29, 14.34, 32.78], [1.0, 16.9, 32.76], [3.9, 16.93, 31.51], [2.32, 14.3, 31.8], [0.25, 18.63, 30.33], [3.06, 15.55, 30.74], [1.75, 16.17, 29.74], [4.2, 14.65, 29.69]], "largest_force_eV_per_A": 0.063}, "run_times": ["structure search with the learned potential PET-MAD and D3 (224 atoms): 490 s on 16 vCPUs (AMD EPYC).", "r²SCAN+rVV10 potentials and edges of a bulk crystal in our DFT code, 2 runs (8 to 12 atoms): 5 to 6 s each on 16 vCPUs (AMD EPYC).", "HSE06 band edges of a bulk crystal in our DFT code, 2 runs (8 to 12 atoms): 9 to 25 s each on 16 vCPUs (AMD EPYC, Intel Xeon).", "r²SCAN+rVV10 relaxation of a slab in our DFT code (224 atoms): 1,114 s on 60 vCPUs (Intel Xeon).", "r²SCAN+rVV10 single point of a slab in our DFT code (224 atoms): 289 s on 60 vCPUs (AMD EPYC).", "r²SCAN+rVV10 relaxation of a slab in our DFT code (80 atoms): 524 s on 16 vCPUs (Intel Xeon).", "r²SCAN+rVV10 single point of a slab in our DFT code (80 atoms): 511 s on 16 vCPUs (Intel Xeon).", "r²SCAN+rVV10 relaxation of a slab in our DFT code (144 atoms): 269 s on 16 vCPUs (Intel Xeon).", "r²SCAN+rVV10 single point of a slab in our DFT code (144 atoms): 162 s on 16 vCPUs (Intel Xeon)."]}